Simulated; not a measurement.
{"title": "Diffusion of Mg through RhSi, as an interstitial", "series": ["Guests in RhSi, between the sites", "Mg in silicides, between the sites"], "method": "Plane-wave PAW DFT in our DFT code, in a neutral periodic cell of the ideal crystal, of fixed size, at 0 K, with no zero-point energy or spin–orbit coupling. The learned potential PET-OMat-S 1.0 proposed starting structures, and gives none of the values. r²SCAN relaxed them with quicker settings: a 2×2×2 k-mesh, a smearing of 0.2 eV, coarser grids, larger cores for a host's late metals, and plane waves that fade out around 390 eV. r²SCAN's energies are single points at those structures, on a 6×6×5 mesh (interpolated from a coarser one) with that cutoff at 450 eV and a search for lower electronic and magnetic states, and are extrapolated from a smearing of 0.1 eV to none. PBEsol, RPBE and optB86b-vdW gave single points on the coarse mesh, with spin only where r²SCAN has moments and with those structures stretched to each one's own lattice, and take r²SCAN's correction for the mesh.", "search": "The potential found 10 forms and tried 58 paths between them. r²SCAN then made 15 relaxations, screened the saddles that could matter by single points, and made 7 climbing-image elastic bands, from bent starts. No saddle's vibrations were calculated. The search lets the guest push out a host atom that stays near, but adds no other defect to the ideal crystal. This is diffusion through the perfect lattice, while in a real film grain boundaries are often much faster.", "definitions": "The migration barrier is the highest saddle of the lowest path found on which the guest can travel without end, over the defect's lowest form. The highest saddle over the guest's own element is the solution energy plus the barrier. The guest comes from hexagonal close-packed Mg. A relaxation volume is by how much the defect would swell the crystal at a fixed shape (which the bulk modulus also assumes), and directions are on the conventional cell's three axes.", "known_errors": "Interstitials' barriers in compounds haven't been checked against measurements. In tests, a final mesh 1.6 times as dense moved 9 barriers by 0.01 eV on average (0.4% of their size, and 0.03 eV at most), and 21 vacancies' formation energies by 0.03 eV on average (1.4% of their size, and 0.13 eV at most). Cells of twice the size moved 14 barriers by 0.09 eV on average (3.0% of their size, and 0.39 eV at most), and 12 vacancies' formation energies by 0.07 eV on average (2.3% of their size, and 0.29 eV at most). VASP in our DFT code's place moved 7 barriers by 0.01 eV on average (0.3% of their size, and 0.02 eV at most), and 4 vacancies' formation energies by 0.01 eV on average (0.3% of their size, and 0.02 eV at most). The search can miss a lower path or form. Of 53 routes that a test searched again, twice as hard and with other potentials, 4 ended with a saddle or a resting form over 0.1 eV lower, and 2 with one that much higher, by up to 23% of the barrier. ", "host": {"name": "RhSi", "structure": "MnP type", "space_group": "Pnma (62)", "r²SCAN lattice constants, Å": [5.545, 3.092, 6.376], "r²SCAN bulk modulus, GPa": 218, "supercell": "96 sites, at least 11.26 Å from their images", "formation energy, eV per atom": {"r²SCAN": -0.85, "PBEsol": -0.88, "RPBE": -0.79, "optB86b-vdW": -0.78}, "r²SCAN mean Bader charges, e": {"Rh": -0.81, "Si": 0.81}, "r²SCAN chemical potentials, in eV from the pure elements'": {"Rh-rich": {"Rh": 0.0, "Si": -1.69}, "Si-rich": {"Rh": -1.69, "Si": 0.0}}}, "values": {"migration barrier, eV": {"r²SCAN": 0.68, "PBEsol": 0.67, "RPBE": 0.65, "optB86b-vdW": 0.55}, "solution energy, eV": {"r²SCAN": 2.81, "PBEsol": 3.02, "RPBE": 2.72, "optB86b-vdW": 2.75}, "highest saddle over the guest's own element, eV": {"r²SCAN": 3.49, "PBEsol": 3.69, "RPBE": 3.36, "optB86b-vdW": 3.31}, "directions": "That barrier is for travel along [0 1 0] or any equivalent.", "migration barrier within the (1 0 0) plane or any equivalent, eV": {"r²SCAN": 0.95, "PBEsol": 1.01, "RPBE": 0.92, "optB86b-vdW": 0.88}, "migration barrier in all three dimensions, eV": {"r²SCAN": 1.57, "PBEsol": 1.75, "RPBE": 1.49, "optB86b-vdW": 1.7}, "with the guest never resting on a host atom's site": {"lowest such form over the lowest of all, eV": {"r²SCAN": 0.06, "PBEsol": 0.13, "RPBE": 0.08, "optB86b-vdW": 0.09}, "migration barrier from that form, eV": {"r²SCAN": 0.9, "PBEsol": 0.88, "RPBE": 0.83, "optB86b-vdW": 0.79}}, "agreement": "r²SCAN, PBEsol, RPBE and optB86b-vdW put the migration barrier from 0.55 to 0.68 eV, a spread of 19% of r²SCAN's value."}, "rates": {"about": "Each is log₁₀ of a rate in s⁻¹, as ν exp(−E/kT) with that functional's energy. ν is 4.2 THz, the frequency in a sine-shaped well of the limiting hop's r²SCAN height, length and mass. That leaves out the entropy and the number of equivalent hops, which can add two or more decades, and an error of 0.1 eV is 0.75 decades at 400 °C.", "one interstitial's passages over the highest saddle": {"100 °C": {"r²SCAN": 3.4, "PBEsol": 3.6, "RPBE": 3.9, "optB86b-vdW": 5.1}, "400 °C": {"r²SCAN": 7.5, "PBEsol": 7.6, "RPBE": 7.8, "optB86b-vdW": 8.5}, "800 °C": {"r²SCAN": 9.4, "PBEsol": 9.5, "RPBE": 9.6, "optB86b-vdW": 10.0}}}, "the lowest form, in r²SCAN": {"form": "The guest is on a site of Si, 0.25 Å from its centre. An atom of Si (2.4 Å from the guest) lies off the sites, 2.29 Å from an atom of Si.", "guest's nearest atoms' distances, Å": {"Si": [2.4, 2.63, 2.63], "Rh": [2.42, 2.44, 2.73, 2.73, 2.75, 2.75]}, "guest's Bader charge, e": 1.59, "guest's Bader volume, Å³": 4.9, "guest's moment, μB": 0.0, "relaxation volume, Å³": 18.4, "atoms around the guest (x y z from it, Å)": "Si 0.41 0.00 2.36; Rh -1.07 0.00 -2.17; Rh 1.89 0.00 -1.54; Si -2.08 1.53 -0.48; Si -2.08 -1.53 -0.48; Rh 1.75 1.66 1.27; Rh 1.75 -1.66 1.27; Rh -1.04 1.75 1.84; Rh -1.04 -1.76 1.84; Si 0.02 3.12 0.23; Si 0.02 -3.12 0.23; Si 0.72 1.50 -2.99; Si 0.72 -1.50 -2.99"}, "the highest saddle, in r²SCAN": {"on a hop in which": "an atom of Si moves 2.0 Å and the guest moves 1.79 Å", "guest's nearest atoms' distances, Å": {"Rh": [2.36, 2.43, 2.5, 2.5, 2.55, 2.83], "Si": [2.36, 2.38, 2.42, 2.45]}, "guest's Bader charge, e": 1.58, "guest's Bader volume, Å³": 4.1, "guest's moment, μB": 0.0, "relaxation volume, Å³": 19.4, "atoms around the guest (x y z from it, Å)": "Rh 1.59 1.57 -0.75; Si -0.28 -2.11 1.02; Si -0.14 1.45 1.87; Si 0.54 -0.16 -2.35; Rh -1.34 1.48 -1.39; Si -2.44 -0.17 0.20; Rh 1.52 -0.33 1.96; Rh 1.52 -1.86 -0.70; Rh -1.28 -1.80 -1.27; Rh -1.26 -0.45 2.49; Si 3.23 -0.19 0.21"}, "path": {"about": "Energies here are r²SCAN's with the quicker settings, over form A, which is the lowest with the final ones. These hops can be repeated without end, and each round advances the guest by 3.09 Å along [0 1 0] on average.", "forms": {"A": {"energy, eV": 0.0, "form": "The guest is on a site of Si, 0.25 Å from its centre. An atom of Si (2.4 Å from the guest) lies off the sites, 2.29 Å from an atom of Si."}, "B": {"energy, eV": 0.49, "form": "The guest lies off the sites, 1.91 Å from the nearest."}}, "hops": [{"from": "A", "to": "B", "in which": "an atom of Si moves 2.0 Å and the guest moves 1.79 Å", "top, eV": 0.68}, {"from": "B", "to": "A", "in which": "an atom of Si moves 2.0 Å and the guest moves 1.79 Å", "top, eV": 0.68}]}, "run_times": ["r²SCAN relaxation of the perfect supercell, in our DFT code (96 atoms): 36 s on 16 vCPUs (AMD EPYC).", "r²SCAN single points at the full cutoff, on the fine mesh with a search for lower electronic states, and on the coarse mesh, in our DFT code, 7 runs (96 to 97 atoms): 27 to 65 s each on one H100.", "single points in PBEsol, RPBE, optB86b-vdW, in our DFT code, 2 runs (96 to 97 atoms): 8 to 27 s each on one H100.", "relaxations of a reference crystal or molecule in each functional, in our DFT code, 8 runs (1 to 8 atoms): 6 to 69 s each on 8 vCPUs (AMD EPYC).", "a search for forms and paths with the learned potential PET-OMat-S 1.0, which only proposes structures (97 atoms): 516 s on 8 vCPUs (Intel Xeon).", "a stretch of the search for the lowest path, which is many r²SCAN relaxations and elastic bands, in our DFT code (97 atoms): 157 s on one H100."]}